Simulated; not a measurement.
{"series": "Ti clusters on monolayer 1T-PtSe₂", "what_changes": "the number of atoms", "about": "These values are gathered from the members' own records, and the series may have further members that aren't given here. A pair of members is compared in the methods that have both. The methods disagree on it if two put it in opposite orders, each by more than any stated margin, and it's otherwise too close to tell if one is within that margin. Signs are counted likewise. A percentage is null where the mean size is within the margin. Agreement between methods doesn't show that they're right.", "quantities": [{"quantity": "energy per atom over the bulk metal, in eV", "methods_and_checks": ["Slab DFT in our DFT code, on the lowest flat and heaped clusters that a search with learned potentials and DFT found. Each semilocal method relaxed those, and any hybrid's or VASP's values are single points. A positive binding is a gain. One that breaks or much stretches a bond of the slab counts as reacted, and is used only where no other was found, or where most clusters react. A cluster is heaped if an atom sits on top of others, or stands over 1.2 Å above one and clearly further from the slab, so an upright one counts. Any other is called flat, and can be tilted, puckered or even three-dimensional. Either may be a saddle. This method missed our own marks against measurements. In r²SCAN+rVV10, dimers' binding on metals had a median error of 47% (0.09 eV; always guessing the measured median gives 34%), too strong in 6 of 14, with the right sign in 10 of 11 changes over 0.1 eV. Lone atoms' binding, nearly all on metals, had a median error of 26% (0.53 eV; always guessing the measured median gives 15%), too strong in 21 of 26, with the right sign in 48 of 62 changes over 0.1 eV. Whether the flat cluster of six is the lower gave the observed wetting in 50 of 59 pairs, and wrongly said 'wets' in 9 and 'does not wet' in 0, while guessing that metals alone are wetted gets 50. No nitride, silica or passivated face was among these. The search can miss a form's lowest cluster, and the slab, its mesh or a sheet's cell can be too small. A search of twice the effort from another seed, on 25 random pairs whose surface mostly stays intact, ended over 0.1 eV lower for 8 of 129 structures and as much higher for 1 (by at most 1.2 eV, or 11% of that one's binding against free atoms). It found 6 forms that the first hadn't, and missed 3. With a denser mesh (and a metal one layer thicker) or a wider sheet, the binding per atom of 12 clusters of four against free atoms moved by at most 0.09 eV (2%). Heaped less flat moved by at most 0.11 eV (10% of its mean size), but for one case whose new search missed the lowest heap, by 2.0 eV."], "members": [{"member": "2 atoms", "note": "The surface reacts, and a lower structure may well have been missed.", "r²SCAN+rVV10": -0.79, "PBEsol": -0.63, "rev-vdW-DF2": -0.74}, {"member": "3 atoms", "note": "The surface reacts, and a lower structure may well have been missed.", "r²SCAN+rVV10": -1.38, "PBEsol": -1.15, "rev-vdW-DF2": -1.26}], "agreement": {"margin": 0.04, "all methods": {"on_each_member's_sign": {"agree": 2, "disagree": 0}, "on_each_pair's_order": {"agree": 1, "disagree": 0}}, "PBEsol against r²SCAN+rVV10": {"on_each_member's_sign": {"agree": 2, "disagree": 0}, "on_each_pair's_order": {"agree": 1, "disagree": 0}, "mean_difference": 0.195, "mean_absolute_difference_as_percent_of_the_mean_size": 18.0, "mean_absolute_difference_in_changes_between_members_as_percent_of_their_mean_size": 11.9}, "rev-vdW-DF2 against r²SCAN+rVV10": {"on_each_member's_sign": {"agree": 2, "disagree": 0}, "on_each_pair's_order": {"agree": 1, "disagree": 0}, "mean_difference": 0.085, "mean_absolute_difference_as_percent_of_the_mean_size": 7.8, "mean_absolute_difference_in_changes_between_members_as_percent_of_their_mean_size": 11.9}}}]}